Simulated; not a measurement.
{"formula": "GdTcSi", "space_group": "P4/nmm", "property": "plasma frequency and Fermi velocity", "method": {"name": "r²SCAN", "program": "The DFT code and BoltzTraP2 26.3.1", "known_error": "In our tests on 28 metals, its plasma frequencies missed the measured ones by 13% in the median and were mostly too high, most of all in the magnets Fe and FeSn, at 1.7 and 2.6 times the measured."}, "notes": ["BoltzTraP2 interpolated the bands from 216 irreducible k-points. The sums over the Fermi surface are at 300 K, without spin–orbit coupling. The plasma frequency is Drude's, unscreened. All electrons are taken to have one mean free path λ, which isn't calculated. Correlations that make electrons heavier are left out.", "These are the figures of the magnetic order that is given, and can change much with that order.", "The remaining notes are on the crystal's structure and ground state.", "r²SCAN can choose the wrong magnetic order in a metal."], "structure": {"origin_choice": 2, "cell": {"a": 4.358, "c": 6.37}, "sites": [["Gd", "2c", 0.25, 0.25, 0.3122], ["Tc", "2a", 0.75, 0.25, 0], ["Si", "2c", 0.25, 0.25, 0.8207]], "relaxed_in": "r²SCAN", "starting_structure": "a guess, made by putting other elements into another crystal's structure, and relaxing or resizing it with learned potentials"}, "values": {"plasma_frequency_eV": 2.44, "rms_fermi_velocity_1e5_m_per_s": 2.96, "resistivity_times_mean_free_path_1e-16_ohm_m2": 26.2, "lowest_plasma_frequency_eV": 0.54, "highest_plasma_frequency_eV": 2.96, "resistivity_times_mean_free_path_along_best_axis_1e-16_ohm_m2": 17.8, "resistivity_times_mean_free_path_along_worst_axis_1e-16_ohm_m2": 495}, "ground_state": {"method": "r²SCAN", "program": "dft", "energy_above_hull_meV_per_atom": 39, "magnetic_order": "antiferromagnetic"}, "notes_on_the_results": {"notes": ["The plasma frequency is 2.96 eV in the ab plane and 0.54 along c, with a root mean square of 2.44. On their own k-mesh, these sums have 0.53 states per eV and atom at the Fermi level.", "The resistivity times λ is 17.8 × 10⁻¹⁶ Ω m² in the ab plane and 495 along c, with a harmonic mean of 26.2."]}, "run_times": {"this_property": ["r²SCAN single point with band energies, 5 runs (12 atoms, 384 k-points, spin-polarised): from 19 s (bands at 45 k-points) to 53 s (bands at 320 k-points) on 16 vCPUs (Intel Xeon), summing to 2.9 min.", "BoltzTraP2, band interpolation and Boltzmann transport, 3 runs (12 atoms): from 4 s (24 bands, 45 irreducible k-points) to 7 s (28 bands, 98 irreducible k-points) on 4 vCPUs (AMD EPYC), summing to 17 s.", "Together these used 47 vCPU-minutes."]}}